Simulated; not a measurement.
{"material": "C2/m BaBiO₃(010) on Pnnm RuSb₂(110)", "family": "junctions of semiconductors and insulators", "design": {"substrate": "RuSb2", "film": "BaBiO3", "fit": 1}, "method": "One abrupt interface between two stoichiometric slabs in vacuum, at 0 K, with the film strained to the substrate. Indices are on the axes of each space group's standard setting. Each crystal was relaxed beforehand in r²SCAN+rVV10 in VASP. The learned potential PET-MAD ranked its faces and endings, and with D3 chose the arrangement, and but for magnetic metals and some other magnets set the film's thinning and inner displacements and each slab's far face, which DFT holds as they are. r²SCAN+rVV10 in our DFT code (PAW, 480 eV, dipole correction) relaxed up to 6 Å on each side of the interface, and the same atoms of each slab alone, for up to three pairs of endings. The values are those of the pair with the highest work of separation less the cost of its two cuts, which is the potential's less what the bare slabs gain in DFT. Band edges are those of the unstrained bulk crystals in HSE06, plus any spin–orbit shift from r²SCAN in VASP, lined up by the atoms' potentials in each slab's middle, and followed to the interface along any field there.", "check_against_measurements": {"summary": "The valence offsets were compared with published measurements on 103 pairs, whatever face was measured, and the conduction offsets on 40, many of them derived from measured gaps. They were 0.91 and 0.93 eV off (root mean square). Half of the valence offsets were within 0.38 eV, but 19 missed by over 1 eV, and the worst by 3.9 eV. Sorted afterwards, those with a face that is said to be made neutral by a partly filled plane, or with a warning of a field, did no better than predicting no change, and those with a gap of over 6 eV were about 1.2 eV off. The work and the dipole are unchecked. About a fifth of the library was added after this comparison: most of its magnets, ordered alloys and semimetals, every crystal of over 24 atoms, and those with Pr, Nd or a noble gas.", "properties": {"valence offset": {"bar": "missed, with a mean error in a change of 0.92 eV, against a bar of 0.35 and 1.76 for predicting no change", "least_change_taken_as_resolved": "0.95 eV"}, "conduction offset": {"bar": "missed, with a mean error in a change of 0.70 eV, against a bar of 0.35 and 1.42 for predicting no change", "least_change_taken_as_resolved": "0.95 eV"}}}, "known_limit": "Our DFT code often warns that a k-mesh, which is shifted off Γ, lacks the crystal's symmetry. For 107 bulk crystals with that warning, the HSE06 gaps were within 0.1 eV of VASP's. Its effect on the slabs is untested.", "warnings": ["Spin–orbit coupling may close or invert BaBiO₃'s gap, which these edges don't allow for, so they may be out by a few tenths of an eV.", "Nothing tests how far the two crystals would react in time, or whether this interface could be grown. Other faces, endings or oxygen contents can give very different values."], "caution": "Some of these results are doubtful; see the notes after them.", "substrate": {"formula": "RuSb2", "space_group": "Pnnm", "lattice_lengths_A": [5.96, 6.696, 3.201], "face": "(110)", "cells_in_the_ending": 1, "outer_planes_before_relaxing": "Sb, Sb at 1.3 Å, Ru₂ at 2.0 Å, Sb at 2.8 Å", "on_the_relaxed_bare_face": "each element's outermost atom lies at a depth of 0.0 Å for Sb and 1.6 Å for Ru", "hse06_gap_eV": 0.52, "r2scan_rvv10_gap_without_spin_orbit_coupling_eV": 0.17, "spin_orbit_coupling_included": true, "bare_ionisation_energy_eV": 4.92, "bare_electron_affinity_eV": 4.4}, "film": {"formula": "BaBiO3", "space_group": "C2/m", "lattice_lengths_A": [10.615, 6.133, 6.196], "face": "(010)", "cells_in_the_ending": 1, "outer_planes_before_relaxing": "O₂, Ba₂Bi₂O₂ at 1.6 Å (the cut goes through a plane of O₄, and leaves it partly filled, with O₂)", "on_the_relaxed_bare_face": "each element's outermost atom lies at a depth of 0.0 Å for O, 0.8 Å for Bi and 1.0 Å for Ba", "note": "The lattice lengths are the unstrained crystal's, and the bare levels the strained film's.", "hse06_gap_eV": 0.59, "r2scan_rvv10_gap_without_spin_orbit_coupling_eV": 0.24, "spin_orbit_coupling_included": true, "bare_ionisation_energy_eV": 5.15, "bare_electron_affinity_eV": 4.56}, "fit": "1 cell of BaBiO₃(010) on 2 of RuSb₂(110), with [001] along [001], in 57.4 Å² and 140 atoms; the film is strained by +3.8% and +3.1% in the plane and −2.5% along its normal", "values": {"valence_offset_eV": 0.16, "conduction_offset_eV": 0.22, "work_of_separation_J_per_m2": 1.66, "shortest_distance_across_A": 1.92, "interface_dipole_eV": 0.38, "alignment": "staggered (type II), with the lower conduction edge in RuSb₂ and the higher valence edge in BaBiO₃"}, "standard_errors": {"valence_offset_eV": 0.2, "conduction_offset_eV": 0.2, "interface_dipole_eV": 0.2}, "definitions": {"valence_offset_eV": "The film's valence edge less the substrate's.", "conduction_offset_eV": "The film's conduction edge less the substrate's.", "work_of_separation_J_per_m2": "The energy to part the interface into two relaxed slabs, with the film still strained.", "shortest_distance_across_A": "The shortest distance between an atom of the substrate and one of the film.", "interface_dipole_eV": "How far joining raises the film's levels against the substrate's, from where a common vacuum level puts them.", "standard_errors": "Rough allowances for tied endings, a field in a slab, charge in r²SCAN's bands or a semimetal's gap on the k-mesh. They aren't statistical, and leave out the method's own error."}, "search": ["the learned potential PET-MAD, with D3's dispersion, relaxed 30 placings of 2 pairs of endings, and has a work of separation of 1.70 J/m² for this one", "RuSb₂ ends, before relaxing and in one cell of its face, in Sb, Sb at 1.3 Å, Ru₂ at 2.0 Å, Sb at 2.8 Å", "BaBiO₃ ends, before relaxing and in one cell of its face, in O₂, Ba₂Bi₂O₂ at 1.6 Å (the cut goes through a plane of O₄, and leaves it partly filled, with O₂)"], "other_endings": ["in the same DFT with BaBiO₃ ending in another arrangement of the same planes, which ranks 0.37 J/m² behind: valence offset −0.08 eV, conduction offset −0.01 eV, dipole +0.02 eV and work of separation 1.35 J/m², with a bare ionisation energy of 5.03 eV for BaBiO₃ and O–Sb nearest across (its joined cell's furthest atom, of Sb, moved 1.18 Å; less sure, for states deep in a bare slab's gap)"], "bonding": "shortest distance across 1.92 Å (O–Sb, the film's atom first); contacts within 1.17 times their covalent radii and 0.7 Å of both atoms' shortest: O–Sb 5.2 per nm² at 1.92–1.97 Å, O–Ru 1.7 per nm² at 2.28 Å, Ba–Sb 1.7 per nm² at 3.67 Å", "structure": {"cell_A": [[6.402, 0.0, 0.0], [0.0, 8.964, 0.0], [0.0, 0.0, 60.48]], "symbols": "Sb Sb Ru Ru Sb Sb Sb Sb Ru Ru Sb Sb Sb Sb Ru Ru Sb Sb Sb Sb Ru Ru Sb Sb Sb Sb Ru Ru Sb Sb Sb Sb Ru Ru Sb Sb Sb Sb Ru Ru Sb Sb Sb Sb Ru Ru Sb Sb Sb Sb Ru Ru Sb Sb Sb Sb Ru Ru Sb Sb O O Ba Ba Bi Bi O O O O O O Ba Ba Bi Bi O O O O O O Ba Ba Bi Bi O O O O O O Ba Ba Bi Bi O O O O O O Ba Ba Bi Bi O O O O O O Ba Ba Bi Bi O O O O O O Ba Ba Bi Bi O O O O O O Ba Ba Bi Bi O O O O", "substrate_atoms": 60, "positions_from_the_learned_potential_A": [[0.0, 3.89, 7.31], [1.6, 8.89, 8.26], [0.0, 6.93, 9.03], [1.6, 2.45, 8.94], [1.6, 4.99, 9.84], [0.0, 1.89, 11.0], [0.0, 8.0, 11.4], [1.6, 4.89, 12.67], [0.0, 2.92, 13.46], [1.6, 7.4, 13.46], [1.6, 0.95, 14.24], [0.0, 6.85, 15.5], [0.0, 3.99, 15.86], [1.6, 0.93, 17.12], [0.0, 7.92, 17.91], [1.6, 3.44, 17.91], [1.6, 5.96, 18.69], [0.0, 2.89, 19.95], [0.0, 0.03, 20.31], [1.6, 5.93, 21.57], [0.0, 3.96, 22.36], [1.6, 8.44, 22.36], [1.6, 1.99, 23.14], [0.01, 7.88, 24.48], [6.4, 5.02, 24.81], [1.58, 1.9, 25.92], [0.01, 0.03, 26.9], [1.64, 4.39, 26.84], [1.62, 6.96, 27.79], [6.4, 3.4, 28.53], [3.2, 3.89, 7.31], [4.8, 8.89, 8.26], [3.2, 6.93, 9.03], [4.8, 2.45, 8.94], [4.81, 4.99, 9.84], [3.2, 1.89, 11.0], [3.2, 8.0, 11.4], [4.8, 4.89, 12.67], [3.2, 2.92, 13.46], [4.8, 7.4, 13.46], [4.8, 0.95, 14.24], [3.2, 6.85, 15.5], [3.2, 3.99, 15.86], [4.8, 0.93, 17.12], [3.2, 7.92, 17.91], [4.8, 3.44, 17.91], [4.8, 5.96, 18.69], [3.2, 2.89, 19.95], [3.2, 0.03, 20.31], [4.8, 5.93, 21.57], [3.2, 3.96, 22.36], [4.8, 8.44, 22.36], [4.8, 1.99, 23.14], [3.2, 7.89, 24.44], [3.19, 5.03, 24.78], [4.84, 1.89, 25.92], [3.21, 0.07, 26.84], [4.74, 4.4, 26.83], [4.77, 7.01, 27.57], [3.19, 2.73, 28.36], [6.2, 6.36, 53.1], [3.79, 1.94, 53.17], [5.0, 8.48, 52.15], [5.23, 4.05, 52.17], [1.67, 6.32, 52.32], [2.12, 1.84, 52.03], [2.18, 8.64, 52.01], [1.68, 3.94, 52.02], [0.13, 1.64, 51.27], [3.18, 1.95, 50.27], [0.86, 6.44, 50.37], [4.08, 6.06, 50.73], [2.15, 4.19, 49.16], [2.15, 8.52, 49.14], [5.29, 1.83, 49.17], [5.4, 6.28, 49.18], [5.75, 4.14, 49.13], [5.02, 8.43, 49.2], [3.85, 5.97, 47.71], [0.48, 6.65, 47.7], [3.69, 2.18, 47.65], [0.65, 1.49, 47.65], [5.4, 8.54, 46.18], [5.34, 4.09, 46.18], [2.17, 6.31, 46.18], [2.17, 1.83, 46.18], [2.63, 8.69, 46.19], [1.7, 3.94, 46.18], [0.65, 1.48, 44.72], [3.68, 2.17, 44.72], [0.48, 6.66, 44.66], [3.86, 5.97, 44.66], [2.2, 4.06, 43.19], [2.14, 8.57, 43.19], [5.37, 1.83, 43.19], [5.37, 6.31, 43.19], [5.83, 4.21, 43.2], [4.91, 8.42, 43.19], [3.85, 5.97, 41.73], [0.48, 6.65, 41.73], [3.69, 2.18, 41.67], [0.65, 1.49, 41.67], [5.4, 8.54, 40.2], [5.34, 4.09, 40.2], [2.17, 6.31, 40.2], [2.17, 1.83, 40.2], [2.63, 8.69, 40.21], [1.7, 3.94, 40.2], [0.65, 1.48, 38.75], [3.68, 2.17, 38.74], [0.48, 6.66, 38.68], [3.86, 5.97, 38.68], [2.2, 4.06, 37.22], [2.14, 8.57, 37.21], [5.37, 1.83, 37.22], [5.37, 6.31, 37.22], [5.83, 4.21, 37.22], [4.91, 8.42, 37.21], [3.85, 5.97, 35.76], [0.48, 6.65, 35.75], [3.69, 2.18, 35.69], [0.65, 1.49, 35.69], [5.38, 8.54, 34.29], [5.32, 4.05, 34.25], [2.18, 6.32, 34.29], [2.16, 1.86, 34.19], [2.62, 8.49, 34.16], [1.65, 4.05, 34.15], [0.45, 1.48, 32.41], [3.87, 2.4, 32.46], [0.55, 6.54, 32.52], [3.96, 5.82, 32.54], [2.15, 4.28, 31.47], [2.12, 8.57, 31.43], [5.25, 1.59, 31.08], [5.39, 6.46, 31.11], [6.2, 3.79, 30.42], [4.78, 8.44, 31.59], [1.59, 6.76, 29.72], [0.09, 1.42, 28.6]], "relaxed_positions_A": [[0.0, 3.89, 7.31], [1.6, 8.89, 8.26], [0.0, 6.93, 9.03], [1.6, 2.45, 8.94], [1.6, 4.99, 9.84], [0.0, 1.89, 11.0], [0.0, 8.0, 11.4], [1.6, 4.89, 12.67], [0.0, 2.92, 13.46], [1.6, 7.4, 13.46], [1.6, 0.95, 14.24], [0.0, 6.85, 15.5], [0.0, 3.99, 15.86], [1.6, 0.93, 17.12], [0.0, 7.92, 17.91], [1.6, 3.44, 17.91], [1.6, 5.96, 18.69], [0.0, 2.89, 19.95], [0.0, 0.03, 20.31], [1.6, 5.93, 21.57], [0.0, 3.96, 22.36], [1.6, 8.44, 22.36], [1.6, 1.99, 23.14], [0.01, 7.89, 24.47], [6.4, 5.02, 24.81], [1.59, 1.91, 25.92], [0.01, 0.06, 26.88], [1.63, 4.41, 26.82], [1.62, 6.95, 27.79], [6.41, 3.45, 28.56], [3.2, 3.89, 7.31], [4.8, 8.89, 8.26], [3.2, 6.93, 9.03], [4.8, 2.45, 8.94], [4.81, 4.99, 9.84], [3.2, 1.89, 11.0], [3.2, 8.0, 11.4], [4.8, 4.89, 12.67], [3.2, 2.92, 13.46], [4.8, 7.4, 13.46], [4.8, 0.95, 14.24], [3.2, 6.85, 15.5], [3.2, 3.99, 15.86], [4.8, 0.93, 17.12], [3.2, 7.92, 17.91], [4.8, 3.44, 17.91], [4.8, 5.96, 18.69], [3.2, 2.89, 19.95], [3.2, 0.03, 20.31], [4.8, 5.93, 21.57], [3.2, 3.96, 22.36], [4.8, 8.44, 22.36], [4.8, 1.99, 23.14], [3.2, 7.89, 24.44], [3.19, 5.03, 24.77], [4.82, 1.92, 25.93], [3.23, 0.06, 26.83], [4.74, 4.42, 26.84], [4.76, 7.03, 27.56], [3.18, 2.75, 28.38], [6.18, 6.37, 53.15], [3.77, 1.95, 53.22], [4.98, 8.49, 52.2], [5.21, 4.06, 52.22], [1.65, 6.32, 52.38], [2.1, 1.84, 52.08], [2.16, 8.65, 52.06], [1.66, 3.94, 52.07], [0.12, 1.65, 51.32], [3.16, 1.96, 50.32], [0.84, 6.45, 50.42], [4.06, 6.07, 50.78], [2.13, 4.2, 49.21], [2.13, 8.53, 49.19], [5.27, 1.84, 49.22], [5.38, 6.29, 49.23], [5.73, 4.15, 49.18], [5.0, 8.43, 49.26], [3.83, 5.97, 47.77], [0.46, 6.66, 47.76], [3.67, 2.19, 47.7], [0.64, 1.5, 47.7], [5.38, 8.55, 46.24], [5.32, 4.1, 46.23], [2.15, 6.32, 46.24], [2.15, 1.84, 46.24], [2.61, 8.7, 46.24], [1.69, 3.95, 46.23], [0.63, 1.49, 44.78], [3.66, 2.18, 44.77], [0.47, 6.67, 44.71], [3.84, 5.98, 44.71], [2.18, 4.06, 43.25], [2.12, 8.58, 43.25], [5.35, 1.84, 43.25], [5.35, 6.32, 43.25], [5.81, 4.21, 43.25], [4.89, 8.43, 43.24], [3.83, 5.97, 41.79], [0.46, 6.66, 41.78], [3.67, 2.19, 41.72], [0.64, 1.5, 41.72], [5.38, 8.55, 40.26], [5.32, 4.1, 40.26], [2.15, 6.32, 40.26], [2.15, 1.84, 40.26], [2.61, 8.7, 40.26], [1.69, 3.95, 40.25], [0.63, 1.49, 38.8], [3.66, 2.18, 38.79], [0.47, 6.67, 38.73], [3.84, 5.98, 38.73], [2.18, 4.06, 37.27], [2.12, 8.58, 37.27], [5.35, 1.84, 37.27], [5.35, 6.32, 37.27], [5.81, 4.21, 37.27], [4.89, 8.43, 37.26], [3.83, 5.97, 35.81], [0.46, 6.66, 35.8], [3.67, 2.19, 35.74], [0.64, 1.5, 35.74], [5.35, 8.55, 34.34], [5.31, 4.06, 34.32], [2.16, 6.34, 34.35], [2.14, 1.86, 34.24], [2.62, 8.47, 34.23], [1.61, 4.03, 34.2], [0.47, 1.49, 32.39], [3.91, 2.43, 32.52], [0.55, 6.55, 32.53], [3.99, 5.81, 32.58], [2.16, 4.27, 31.56], [2.11, 8.58, 31.47], [5.24, 1.6, 31.12], [5.37, 6.48, 31.16], [6.22, 3.83, 30.43], [4.76, 8.46, 31.65], [1.61, 6.78, 29.71], [0.11, 1.49, 28.65]], "largest_force_eV_per_A": 0.036}, "notes_on_the_results": {"warnings": ["Alone, the slab of RuSb₂ has states deep in its gap, as a face that isn't fully reconstructed does. Its bare levels, the dipole and the work may therefore be far from a real surface's, and so may the line-up where the crystals hardly bond.", "BaBiO₃'s bare levels, and so the dipole, are those of its partly filled plane, and may be far from a real surface's. So may the line-up, where the crystals hardly bond.", "In r²SCAN's narrower gaps the two crystals' bands overlap, so charge that passes between them may make the offsets too small.", "The joined cell has rearranged, moving an atom of Sb in RuSb₂ by 1.3 Å and an atom of O in BaBiO₃ by 2.4 Å, and another search could end elsewhere.", "The crystals have begun to react or mix, and the values include that. These atoms have lost at least half of their shortest bonds to their own crystal, and are bonded to the other: 2 O of BaBiO₃ (from Bi to Sb)."]}, "run_times": ["structure search with the learned potential PET-MAD and D3 (140 atoms): 317 s on 16 vCPUs (Intel Xeon).", "r²SCAN+rVV10 potentials and edges of a bulk crystal in our DFT code, 2 runs (6 to 10 atoms): 5 to 6 s each on 16 vCPUs (AMD EPYC, Intel Xeon).", "HSE06 band edges of a bulk crystal in our DFT code, 2 runs (6 to 10 atoms): 16 to 38 s each on 16 vCPUs (AMD EPYC, Intel Xeon).", "r²SCAN+rVV10 relaxation of a slab in our DFT code, 5 runs (60 to 140 atoms): 102 to 1,173 s each on 16 vCPUs (Intel Xeon).", "r²SCAN+rVV10 single point of a slab in our DFT code, 5 runs (60 to 140 atoms): 142 to 663 s each on 16 vCPUs (Intel Xeon)."]}